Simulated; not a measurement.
{"formula": "YNi4Rh", "space_group": "Cmmm", "property": "plasma frequency and Fermi velocity", "method": {"name": "r²SCAN", "program": "The DFT code and BoltzTraP2 26.3.1", "known_error": "In our tests on 28 metals, its plasma frequencies missed the measured ones by 13% in the median and were mostly too high, most of all in the magnets Fe and FeSn, at 1.7 and 2.6 times the measured."}, "notes": ["BoltzTraP2 interpolated the bands from 981 irreducible k-points. The sums over the Fermi surface are at 300 K, without spin–orbit coupling. The plasma frequency is Drude's, unscreened. All electrons are taken to have one mean free path λ, which isn't calculated. Correlations that make electrons heavier are left out.", "These are the figures of the magnetic order that is given, and can change much with that order.", "The remaining notes are on the crystal's structure and ground state.", "r²SCAN can give a metal moments that are too large, or that the real one lacks, and can choose the wrong order."], "structure": {"cell": {"a": 4.794, "b": 8.817, "c": 3.96}, "sites": [["Y", "2a", 0, 0, 0], ["Ni", "4f", 0.25, 0.25, 0.5], ["Ni", "4i", 0, 0.3212, 0], ["Rh", "2c", 0.5, 0, 0.5]], "relaxed_in": "r²SCAN", "starting_structure": "a guess, made by putting other elements into another crystal's structure, and relaxing or resizing it with learned potentials"}, "values": {"plasma_frequency_eV": 4.01, "rms_fermi_velocity_1e5_m_per_s": 3.16, "resistivity_times_mean_free_path_1e-16_ohm_m2": 11.1, "lowest_plasma_frequency_eV": 3.73, "highest_plasma_frequency_eV": 4.3, "resistivity_times_mean_free_path_along_best_axis_1e-16_ohm_m2": 9.51, "resistivity_times_mean_free_path_along_worst_axis_1e-16_ohm_m2": 12.7, "spin_polarisation_of_current_percent": -2}, "ground_state": {"method": "r²SCAN", "program": "dft", "energy_above_hull_meV_per_atom": 10, "magnetic_order": "ferromagnetic"}, "notes_on_the_results": {"notes": ["The plasma frequency is 4.30 eV along c, 3.99 along b and 3.73 along a, with a root mean square of 4.01.", "The resistivity times λ is 9.51 × 10⁻¹⁶ Ω m² along c, 11.5 along b and 12.7 along a, with a harmonic mean of 11.1.", "The mean plasma frequency is 2.81 eV for the majority spin and 2.86 eV for the minority spin, which add in squares. In these sums the two spins have 0.28 and 0.58 states per eV and atom, with root-mean-square velocities of 3.90 and 2.75 × 10⁵ m/s. With one relaxation time, the current's spin polarisation is 2%, in favour of the minority spin."]}, "run_times": {"this_property": ["r²SCAN single point with band energies, 6 runs (6 atoms, 1,152 k-points, spin-polarised): from 15 s (bands at 150 k-points) to 23 s (bands at 381 k-points) on 16 vCPUs (AMD EPYC), summing to 2.0 min.", "BoltzTraP2, band interpolation and Boltzmann transport, 3 runs (6 atoms, 12 bands): from 11 s (381 irreducible k-points) to 20 s (981 irreducible k-points) on 4 vCPUs (AMD EPYC), summing to 44 s.", "Together these used 35 vCPU-minutes."]}}